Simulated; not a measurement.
{"material": "P4/nmm SnO(001) on Pnnm FeP₂(101)", "family": "junctions of semiconductors and insulators", "design": {"substrate": "FeP2", "film": "SnO", "fit": 1}, "method": "One abrupt interface between two stoichiometric slabs in vacuum, at 0 K, with the film strained to the substrate. Each crystal was relaxed beforehand in r²SCAN+rVV10 in VASP. The learned potential PET-MAD ranked its faces and endings, and with D3 chose the arrangement, and but for a ferromagnet set the film's thinning and inner displacements and each slab's far face, which DFT holds as they are. r²SCAN+rVV10 in our DFT code (PAW, 480 eV, dipole correction) relaxed up to 6 Å on each side of the interface, and the same atoms of each slab alone, for up to three pairs of endings. The values are those of the pair with the highest work of separation less what its two cuts cost in the potential. Band edges are those of the unstrained bulk crystals in HSE06, plus any spin–orbit shift from r²SCAN in VASP, lined up by the atoms' potentials in each slab's middle, and followed to the interface along any field there.", "check_against_measurements": {"summary": "The valence offsets were compared with published measurements on 103 pairs, whatever face was measured, and the conduction offsets on 40, many of them derived from measured gaps. They were 0.91 and 0.93 eV off (root mean square). Half of the valence offsets were within 0.38 eV, but 19 missed by over 1 eV, and the worst by 3.9 eV. Sorted afterwards, those with a face that is said to be made neutral by a partly filled plane, or with a warning of a field, did no better than predicting no change, and those with a gap of over 6 eV were about 1.2 eV off. The work and the dipole are unchecked. About a fifth of the library was added after this comparison: most of its magnets, ordered alloys and semimetals, every crystal of over 24 atoms, and those with Pr, Nd or a noble gas.", "properties": {"valence offset": {"bar": "missed, with a mean error in a change of 0.92 eV, against a bar of 0.35 and 1.76 for predicting no change", "least_change_taken_as_resolved": "0.95 eV"}, "conduction offset": {"bar": "missed, with a mean error in a change of 0.70 eV, against a bar of 0.35 and 1.42 for predicting no change", "least_change_taken_as_resolved": "0.95 eV"}}}, "warnings": ["Nothing tests whether the two crystals would react, or whether this interface could be grown. Other faces, endings or oxygen contents can give very different values."], "caution": "Some of these results are doubtful; see the notes after them.", "substrate": {"formula": "FeP2", "space_group": "Pnnm", "lattice_lengths_A": [4.918, 5.621, 2.711], "face": "(101)", "cells_in_the_ending": 1, "outer_planes_before_relaxing": "P₂, Fe₂ at 0.4 Å, P₂ at 0.8 Å, P₂ at 2.4 Å", "hse06_gap_eV": 1.61, "spin_orbit_coupling_included": false, "bare_ionisation_energy_eV": 5.75, "bare_electron_affinity_eV": 4.14}, "film": {"formula": "SnO", "space_group": "P4/nmm", "lattice_lengths_A": [3.797, 3.797, 4.771], "face": "(001)", "cells_in_the_ending": 1, "outer_planes_before_relaxing": "Sn, O₂ at 1.2 Å, Sn at 2.3 Å", "hse06_gap_eV": 0.24, "spin_orbit_coupling_included": true, "bare_ionisation_energy_eV": 4.24, "bare_electron_affinity_eV": 4.0}, "fit": "2 cells of SnO(001) on 1 of FeP₂(101), with [1-10] along [10-1], in 31.6 Å² and 100 atoms; the film is strained by +4.7% and +4.6% in the plane and −1.5% along its normal", "values": {"valence_offset_eV": 0.15, "conduction_offset_eV": -1.22, "work_of_separation_J_per_m2": 1.39, "shortest_distance_across_A": 2.46, "interface_dipole_eV": -1.36, "alignment": "between types I and II, as the two valence edges are nearly level"}, "standard_errors": {"valence_offset_eV": 0.2, "conduction_offset_eV": 0.2}, "definitions": {"valence_offset_eV": "The film's valence edge less the substrate's.", "conduction_offset_eV": "The film's conduction edge less the substrate's.", "work_of_separation_J_per_m2": "The energy to part the interface into two relaxed slabs, with the film still strained.", "shortest_distance_across_A": "The shortest distance between an atom of the substrate and one of the film.", "interface_dipole_eV": "How far joining raises the film's levels against the substrate's, from where a common vacuum level puts them.", "standard_errors": "Rough allowances for tied endings, a field in a slab or charge in r²SCAN's bands. They aren't statistical, and leave out the method's own error."}, "search": ["the learned potential PET-MAD, with D3's dispersion, relaxed 32 placings, and has a work of separation of 1.66 J/m² for this one", "FeP₂ ends, before relaxing and in one cell of its face, in P₂, Fe₂ at 0.4 Å, P₂ at 0.8 Å, P₂ at 2.4 Å", "SnO ends, before relaxing and in one cell of its face, in Sn, O₂ at 1.2 Å, Sn at 2.3 Å"], "other_endings": [], "bonding": "shortest distance across 2.46 Å (Sn–Fe, the film's atom first); contacts within 1.17 times their covalent radii and 0.7 Å of both atoms' shortest: Sn–Fe 6.3 per nm² at 2.46 Å", "structure": {"cell_A": [[5.616, 0.0, 0.0], [0.0, 5.621, 0.0], [0.0, 0.0, 60.48]], "symbols": "P P Fe Fe P P P P Fe Fe P P P P Fe Fe P P P P Fe Fe P P P P Fe Fe P P P P Fe Fe P P P P Fe Fe P P P P Fe Fe P P P P Fe Fe P P P P Fe Fe P P Sn O O Sn Sn O O Sn Sn O O Sn Sn O O Sn Sn O O Sn Sn O O Sn Sn O O Sn Sn O O Sn Sn O O Sn Sn O O Sn", "substrate_atoms": 60, "positions_from_the_learned_potential_A": [[5.4, 3.59, 7.69], [2.59, 4.85, 7.69], [0.58, 5.57, 8.04], [3.39, 2.87, 8.04], [1.34, 2.06, 8.18], [4.14, 0.76, 8.18], [4.11, 3.54, 9.93], [1.31, 4.9, 9.93], [4.84, 0.01, 10.34], [2.03, 2.8, 10.34], [5.6, 2.06, 10.72], [2.79, 0.75, 10.72], [2.81, 3.55, 12.28], [5.62, 4.89, 12.28], [3.54, 0.0, 12.68], [0.74, 2.81, 12.68], [4.28, 2.08, 13.09], [1.47, 0.73, 13.09], [1.5, 3.55, 14.65], [4.31, 4.89, 14.65], [2.24, 0.0, 15.06], [5.04, 2.81, 15.06], [2.97, 2.08, 15.46], [0.16, 0.73, 15.46], [0.19, 3.55, 17.03], [3.0, 4.89, 17.03], [0.93, 0.0, 17.43], [3.73, 2.81, 17.43], [1.66, 2.08, 17.84], [4.47, 0.73, 17.84], [4.5, 3.55, 19.4], [1.69, 4.89, 19.4], [5.23, 0.0, 19.81], [2.43, 2.81, 19.81], [0.35, 2.08, 20.21], [3.16, 0.73, 20.21], [3.19, 3.55, 21.77], [0.38, 4.89, 21.77], [3.93, 0.0, 22.18], [1.12, 2.81, 22.18], [4.66, 2.08, 22.59], [1.85, 0.73, 22.59], [1.88, 3.55, 24.15], [4.69, 4.89, 24.15], [2.62, 0.0, 24.55], [5.42, 2.81, 24.55], [3.36, 2.08, 24.95], [0.56, 0.73, 24.95], [0.58, 3.55, 26.51], [3.39, 4.87, 26.51], [1.34, 5.61, 26.91], [4.14, 2.82, 26.91], [2.07, 2.1, 27.29], [4.88, 0.71, 27.28], [4.92, 3.57, 28.98], [2.11, 4.85, 28.98], [0.07, 0.04, 29.25], [2.88, 2.77, 29.25], [0.84, 2.06, 29.4], [3.65, 0.75, 29.4], [0.24, 2.82, 52.79], [4.45, 4.22, 51.69], [4.45, 1.41, 51.69], [3.05, 2.82, 50.59], [0.23, 2.81, 47.94], [4.44, 4.21, 46.84], [4.45, 1.4, 46.84], [3.04, 2.81, 45.74], [0.23, 2.81, 43.24], [4.44, 4.21, 42.14], [4.45, 1.4, 42.14], [3.04, 2.81, 41.05], [0.23, 2.81, 38.54], [4.44, 4.21, 37.45], [4.45, 1.4, 37.45], [3.04, 2.81, 36.35], [0.23, 2.8, 33.81], [4.44, 4.23, 32.71], [4.45, 1.43, 32.68], [3.04, 2.84, 31.68], [3.05, 0.01, 52.79], [1.65, 1.41, 51.69], [1.65, 4.22, 51.69], [0.24, 0.01, 50.59], [3.04, 5.62, 47.94], [1.64, 1.4, 46.84], [1.64, 4.21, 46.84], [0.23, 5.62, 45.74], [3.04, 5.62, 43.24], [1.64, 1.4, 42.14], [1.64, 4.21, 42.14], [0.23, 5.62, 41.05], [3.04, 5.62, 38.54], [1.64, 1.4, 37.45], [1.64, 4.21, 37.45], [0.23, 5.62, 36.35], [3.04, 0.02, 33.81], [1.64, 1.39, 32.68], [1.63, 4.21, 32.71], [0.23, 5.6, 31.68]], "relaxed_positions_A": [[5.4, 3.59, 7.69], [2.59, 4.85, 7.69], [0.58, 5.57, 8.04], [3.39, 2.87, 8.04], [1.34, 2.06, 8.18], [4.14, 0.76, 8.18], [4.11, 3.54, 9.93], [1.31, 4.9, 9.93], [4.84, 0.01, 10.34], [2.03, 2.8, 10.34], [5.6, 2.06, 10.72], [2.79, 0.75, 10.72], [2.81, 3.55, 12.28], [5.62, 4.89, 12.28], [3.54, 0.0, 12.68], [0.74, 2.81, 12.68], [4.28, 2.08, 13.09], [1.47, 0.73, 13.09], [1.5, 3.55, 14.65], [4.31, 4.89, 14.65], [2.24, 0.0, 15.06], [5.04, 2.81, 15.06], [2.97, 2.08, 15.46], [0.16, 0.73, 15.46], [0.19, 3.55, 17.03], [3.0, 4.89, 17.03], [0.93, 0.0, 17.43], [3.73, 2.81, 17.43], [1.66, 2.08, 17.84], [4.47, 0.73, 17.84], [4.5, 3.55, 19.4], [1.69, 4.89, 19.4], [5.23, 0.0, 19.81], [2.43, 2.81, 19.81], [0.35, 2.08, 20.21], [3.16, 0.73, 20.21], [3.19, 3.55, 21.77], [0.38, 4.89, 21.77], [3.93, 0.0, 22.18], [1.12, 2.81, 22.18], [4.66, 2.08, 22.59], [1.85, 0.73, 22.59], [1.88, 3.55, 24.15], [4.69, 4.89, 24.15], [2.62, 0.0, 24.55], [5.42, 2.81, 24.55], [3.36, 2.08, 24.96], [0.55, 0.73, 24.96], [0.55, 3.56, 26.52], [3.36, 4.88, 26.52], [1.3, 5.61, 26.93], [4.11, 2.82, 26.93], [2.03, 2.08, 27.31], [4.84, 0.73, 27.31], [4.87, 3.57, 28.99], [2.06, 4.86, 28.99], [0.02, 0.04, 29.29], [2.83, 2.77, 29.29], [0.77, 2.08, 29.51], [3.58, 0.73, 29.51], [0.25, 2.82, 52.7], [4.46, 4.23, 51.6], [4.46, 1.42, 51.6], [3.06, 2.82, 50.5], [0.24, 2.81, 47.85], [4.45, 4.22, 46.75], [4.45, 1.41, 46.75], [3.05, 2.81, 45.65], [0.24, 2.81, 43.15], [4.45, 4.22, 42.05], [4.45, 1.41, 42.05], [3.05, 2.81, 40.96], [0.24, 2.81, 38.45], [4.45, 4.22, 37.36], [4.45, 1.41, 37.36], [3.05, 2.81, 36.26], [0.23, 2.79, 33.86], [4.44, 4.23, 32.79], [4.46, 1.43, 32.75], [3.04, 2.84, 31.74], [3.06, 0.01, 52.7], [1.65, 1.42, 51.6], [1.66, 4.23, 51.6], [0.25, 0.01, 50.5], [3.05, 5.62, 47.85], [1.65, 1.4, 46.75], [1.65, 4.22, 46.75], [0.24, 5.62, 45.65], [3.05, 5.62, 43.15], [1.65, 1.4, 42.05], [1.65, 4.22, 42.05], [0.24, 5.62, 40.96], [3.05, 5.62, 38.45], [1.65, 1.4, 37.36], [1.65, 4.22, 37.36], [0.24, 5.62, 36.26], [3.04, 0.02, 33.86], [1.65, 1.38, 32.75], [1.63, 4.2, 32.79], [0.23, 5.59, 31.74]], "largest_force_eV_per_A": 0.033}, "notes_on_the_results": {"warnings": ["The slab of FeP₂ carries a field, by which its levels are put 0.26 eV lower at the interface than in its middle. The values are less sure for that.", "Alone, the slab of FeP₂ has states deep in its gap, as a face that isn't fully reconstructed does. Its bare levels, the dipole and the work may therefore be far from a real surface's.", "r²SCAN all but closes SnO's gap, so its edges are less sure.", "In r²SCAN's narrower gaps the two crystals' bands overlap, so charge that passes between them may make the offsets too small."]}, "run_times": ["structure search with the learned potential PET-MAD and D3 (100 atoms): 135 s on 16 vCPUs (AMD EPYC).", "r²SCAN+rVV10 potentials and edges of a bulk crystal in our DFT code, 2 runs (4 to 6 atoms): 7 s each on 16 vCPUs (AMD EPYC, Intel Xeon).", "HSE06 band edges of a bulk crystal in our DFT code, 2 runs (4 to 6 atoms): 6 to 8 s each on 16 vCPUs (AMD EPYC).", "r²SCAN+rVV10 relaxation of a slab in our DFT code, 3 runs (40 to 100 atoms): 52 to 279 s each on 16 vCPUs (AMD EPYC).", "r²SCAN+rVV10 single point of a slab in our DFT code, 3 runs (40 to 100 atoms): 18 to 93 s each on 16 vCPUs (AMD EPYC)."]}